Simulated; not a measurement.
{"series": "Thermal ALD on RuAl(100) from RuF5", "what_changes": "the co-reactant", "about": "These values are gathered from the members' own records, and the series may have further members that aren't given here. A pair of members is compared in the methods that have both. The methods disagree on it if two put it in opposite orders, each by more than any stated margin, and it's otherwise too close to tell if one is within that margin. Signs are counted likewise. A percentage is null where the mean size is within the margin. Agreement between methods doesn't show that they're right.", "quantities": [{"quantity": "the lowest temperature at which the film grows, limited or not, in K", "methods_and_checks": ["Our own mean-field simulations of thermal ALD on one face of the film, every 25 °C from 50 to 650 °C, with rate constants from plane-wave DFT: rev-vdW-DF2's structures and vibrations, and each functional's single points. Doses are 10 Pa of the precursor for 2 s and 100 Pa of each co-reactant for 10 s. optB88-vdW is close kin to rev-vdW-DF2, and RPBE has no dispersion, which can give a molecule a false barrier to landing. The model has only the film's own surface and buries free carbon only where a quantity says so, so it can miss the decomposition that ends a real window. It assumes that by-products never return, so that an uphill cycle can run, that a dose of Si or B limits itself, and that just one layer of a compound film can react in a cycle, and mixes freely. It also assumes that H and a co-reactant's own species don't crowd the precursor's, though in DFT's layers they do. Many windows rest on that, so a note gives rev-vdW-DF2's value with shared crowding where it differs. Each cycle has its own list of steps, whose choice can change a carbon-bearing precursor's growth hundreds of times, and decide whether there is any. A full layer can jam, since a step's products need their whole size in it, which can give a false lack of growth. Growth can be very sensitive to those sizes: making one residue 7% smaller cut one cycle's a hundredfold, and giving fragments that differ only in H their own sizes, in place of one, moved some onsets by over 200 K, in several functionals alike. Growth counts as the film's where it's near its composition, the precursor doesn't go on depositing with its residues, and no one foreign solid stays favoured, with over one atom a nm² of its foreign elements on the face, through all the doses (in unlimited growth, the precursor's) of the last cycle, or of most of the last ones where they swing. One usually is after some dose, so a real film may be impure. Growth doesn't count as self-limited where a longer dose of the precursor, or of a co-reactant with Al or Zn, was found to raise the deposit steeply, to several layers. All four functionals put every checked deposition from a halide, a carbonyl or RuO4 too far uphill, by about half of its enthalpy's mean size, so a lack of growth, or etching, may be false even where they agree. This model missed our pass mark against published processes (70% of each outcome right, and temperatures within 50 K, better than guessing their median and 75% in order). So did an earlier version, whose cases guided its changes. It ran at its own doses, on flat faces, and is fitted to no case, but wasn't built blind to any. Growth counted, self-limited or not, at any temperature that the paper tried, unless one foreign solid stayed favoured. The figures are rev-vdW-DF2's. Its new cases are too few for a pass. Of 6 processes that grew the metal, it grew it in 3, but all of those are just old cases with one more dose. In 6 that grew an oxide or a nitride, it grew no metal, but nothing else either. For 7 precursors, its temperatures of decomposition were a mean 219 K from the published ones (42% of the absolute temperature; +162 K with its sign), or 120 K (23%; +40 K) if their carbon can become graphite, against 85 K for guessing their median. Many of the published ones are only upper bounds, and one is disputed. On the old cases, which are no test of the changes, it grew the metal in 19 of the 24 that did (RPBE in 4, and rev-vdW-DF2 in 2 if every adsorbate crowds every other), and wrongly in 3 of the 11 that didn't. It was off by 78 K (16%; +58 K) in 18 lowest reported temperatures of growth, against 47 K for guessing, and by 267 K (50%; +255 K) in 8 of decomposition, or 126 K (24%; +37 K) with graphite, against 86 K. Temperatures outside 50 to 650 °C count as those ends, and without graphite 9 of the 15 precursors didn't decompose below 650 °C. Most of the processes that grew the metal burn the ligands of Ru, Rh or Ir, and none confirms the model's growth from a chloride, or of a silicide or an aluminide. The model also missed our pass mark on published processes for Co, Cu, Ni, Pt, W and four nitrides, with no silicide or aluminide among them. They were listed beforehand, but the model was then changed after runs on closely related cycles, and a few weren't calculated. In rev-vdW-DF2 it grew the metal in 13 of 15 that did (7 if every adsorbate crowds every other, and 4 in RPBE), though two of those were only a Cu precursor's own decomposition. The count stayed at 13 until more of nitrogen's steps were added, which made it 14, but that came after these results had been seen, so the gain is no test. It grew the metal in just 2 of 12 more that had been set aside as poorer tests. It grew a conducting nitride in 2 of 10 that did, and only from 450 °C. Of 28 that gave an oxide, another nitride or nothing, it wrongly grew the conductor in 11 (4 with that crowding), and nothing in 14. With O₂ or O₃ as the only co-reactant, all 12 processes of Co, Cu, Ni and W really gave oxides, but it gave the metal in 7. It was off by a mean 122 K (23% of the absolute temperature; +89 K with its sign) in 11 lowest reported temperatures of growth, most of all on the nitrides, against 79 K for guessing their median. In 11 temperatures of decomposition, many only bounds and none on Cu or Ni, it was off by 264 K (51%; +264 K), or 135 K (26%; +84 K) with graphite, against 66 K. Those figures count as 650 °C the 2 that didn't grow below that, and the 7 that didn't decompose (1 with graphite)."], "members": [{"member": "Al(C2H5)3", "note": "None up to 923 K in rev-vdW-DF2, r²SCAN+rVV10, optB88-vdW and RPBE. AlF or AlF3 or RuF4 (which is assumed to be as volatile as RhF4) leaves as fast as its vapour pressure in the model allows at 375 to 425 °C in rev-vdW-DF2; 150 to 175 and 450 to 650 °C in r²SCAN+rVV10; 150 to 175, 400 to 425 and 550 °C in optB88-vdW. That rate is an upper bound, and the pressure can be several powers of ten off, so any etching, onset or end of growth there is unsure. In rev-vdW-DF2 at 400 °C a dose converts or removes nearly all of the main solid in the one layer within reach, so with a deeper reach it might go on. Near or below the simulated amounts of F*, DFT's layers rebuild the face or react, so their saturation is unsure, and a real face may go on reacting."}, {"member": "Al(CH3)2Cl and then H2", "note": "None up to 923 K in rev-vdW-DF2, r²SCAN+rVV10, optB88-vdW and RPBE. AlF or AlF3 or RuF4 (which is assumed to be as volatile as RhF4) leaves as fast as its vapour pressure in the model allows at 375 to 425 °C in rev-vdW-DF2; 175 and 475 to 575 °C in r²SCAN+rVV10; 150 to 175 and 425 °C in optB88-vdW. That rate is an upper bound, and the pressure can be several powers of ten off, so any etching, onset or end of growth there is unsure. In rev-vdW-DF2 at 400 °C a dose converts or removes nearly all of the main solid in the one layer within reach, so with a deeper reach it might go on. Near or below the simulated amounts of F*, DFT's layers rebuild the face or react, so their saturation is unsure, and a real face may go on reacting."}, {"member": "Al(CH3)3", "note": "None up to 923 K in r²SCAN+rVV10 and RPBE. With shared crowding, none. At 300 °C rev-vdW-DF2 favours solid AlF3 after RuF5, by 1.85 eV an atom; and C after Al(CH3)3, by 1.00 eV an atom. The model keeps such atoms on top, for another dose to remove, so a real film may be less pure, or that solid. AlF or AlF3 or RuF4 (which is assumed to be as volatile as RhF4) leaves as fast as its vapour pressure in the model allows at 375 to 475 °C in rev-vdW-DF2; 150 to 175, 225 and 450 to 650 °C in r²SCAN+rVV10; 150 to 175, 400 to 425 and 475 to 550 °C in optB88-vdW. That rate is an upper bound, and the pressure can be several powers of ten off, so any etching, onset or end of growth there is unsure. In rev-vdW-DF2 at 300 °C more of the metal goes into Ru2Al3 than into RuAl. It counts as the film because the whole deposit is within 9 at.% of its composition. At 400 °C in rev-vdW-DF2 the cycles don't settle, but swing, and their mean is given. Such swings need the model's uniform layer, and may not be real. In rev-vdW-DF2 at 300 to 400 °C a dose converts or removes nearly all of the main solid in the one layer within reach, so with a deeper reach it might go on. Near or below the simulated amounts of F*, DFT's layers rebuild the face or react, so their saturation is unsure, and a real face may go on reacting.", "rev-vdW-DF2": 573.0, "optB88-vdW": 548.0}, {"member": "Al(CH3)3 and then H2", "note": "None up to 923 K in r²SCAN+rVV10 and RPBE. With shared crowding, none. At 300 °C rev-vdW-DF2 favours solid AlF3 after RuF5, by 1.85 eV an atom; and C after Al(CH3)3, by 1.00 eV an atom; and C after H2, by 0.83 eV an atom. The model keeps such atoms on top, for another dose to remove, so a real film may be less pure, or that solid. AlF or AlF3 or RuF4 (which is assumed to be as volatile as RhF4) leaves as fast as its vapour pressure in the model allows at 375 to 475 °C in rev-vdW-DF2; 150 to 175, 225 and 475 to 650 °C in r²SCAN+rVV10; 150 to 200 and 400 to 550 °C in optB88-vdW. That rate is an upper bound, and the pressure can be several powers of ten off, so any etching, onset or end of growth there is unsure. In rev-vdW-DF2 at 300 °C more of the metal goes into Ru2Al3 than into RuAl. It counts as the film because the whole deposit is within 9 at.% of its composition. At 400 °C in rev-vdW-DF2; 400 °C in optB88-vdW the cycles don't settle, but swing, and their mean is given. Such swings need the model's uniform layer, and may not be real. In rev-vdW-DF2 at 300 to 400 °C a dose converts or removes nearly all of the main solid in the one layer within reach, so with a deeper reach it might go on. Near or below the simulated amounts of F*, DFT's layers rebuild the face or react, so their saturation is unsure, and a real face may go on reacting.", "rev-vdW-DF2": 573.0, "optB88-vdW": 548.0}, {"member": "Al(CH3CH(CH2)CH3)3", "note": "None up to 923 K in rev-vdW-DF2, r²SCAN+rVV10, optB88-vdW and RPBE. AlF or AlF3 or RuF4 (which is assumed to be as volatile as RhF4) leaves as fast as its vapour pressure in the model allows at 375 to 425 °C in rev-vdW-DF2; 150 to 175, 475 to 525 and 575 °C in r²SCAN+rVV10; 150 to 175 and 400 to 425 °C in optB88-vdW. That rate is an upper bound, and the pressure can be several powers of ten off, so any etching, onset or end of growth there is unsure. In rev-vdW-DF2 at 400 °C a dose converts or removes nearly all of the main solid in the one layer within reach, so with a deeper reach it might go on. Near or below the simulated amounts of F*, DFT's layers rebuild the face or react, so their saturation is unsure, and a real face may go on reacting."}, {"member": "Al(N(CH3)2)3 and then H2", "note": "None up to 923 K in rev-vdW-DF2, r²SCAN+rVV10, optB88-vdW and RPBE. No calculated solid limits how fast AlH3 can leave, so that volatility is assumed. AlF or AlF3 or RuF4 (which is assumed to be as volatile as RhF4) leaves as fast as its vapour pressure in the model allows at 375 to 425 °C in rev-vdW-DF2; 150 to 175 and 475 to 650 °C in r²SCAN+rVV10; 150 to 175, 425 and 475 °C in optB88-vdW. That rate is an upper bound, and the pressure can be several powers of ten off, so any etching, onset or end of growth there is unsure. In rev-vdW-DF2 at 400 °C a dose converts or removes nearly all of the main solid in the one layer within reach, so with a deeper reach it might go on. Near or below the simulated amounts of F*, DFT's layers rebuild the face or react, so their saturation is unsure, and a real face may go on reacting."}, {"member": "AlCl3 and then H2", "note": "None up to 923 K in rev-vdW-DF2, r²SCAN+rVV10, optB88-vdW and RPBE. AlF or AlF3 or RuF4 (which is assumed to be as volatile as RhF4) leaves as fast as its vapour pressure in the model allows at 375 °C in rev-vdW-DF2; 150 to 175 and 475 to 525 °C in r²SCAN+rVV10; 150 to 175 and 425 °C in optB88-vdW. That rate is an upper bound, and the pressure can be several powers of ten off, so any etching, onset or end of growth there is unsure. Up to 400 °C the film is etched as RuCl3 (which is assumed to be as volatile as RuI3) in only some functionals (400 °C in RPBE), so that may be their error. Near or below the simulated amounts of F*, DFT's layers rebuild the face or react, so their saturation is unsure, and a real face may go on reacting."}, {"member": "AlH(CH3)2", "note": "None up to 923 K in rev-vdW-DF2, r²SCAN+rVV10, optB88-vdW and RPBE. The cycles already deposit from 498 K in rev-vdW-DF2 (solid C) and 573 K in r²SCAN+rVV10 (solid C), and only the favouring of that solid keeps this from counting. How much of it would form wasn't calculated. AlF or AlF3 or RuF4 (which is assumed to be as volatile as RhF4) leaves as fast as its vapour pressure in the model allows at 100 to 150 and 375 to 475 °C in rev-vdW-DF2; 175 to 250 and 450 to 650 °C in r²SCAN+rVV10; 150 to 225 and 400 to 550 °C in optB88-vdW. That rate is an upper bound, and the pressure can be several powers of ten off, so any etching, onset or end of growth there is unsure. At 50 to 100 and 350 to 375 °C in rev-vdW-DF2; 125 and 225 °C in r²SCAN+rVV10; 200 and 375 to 400 °C in optB88-vdW the cycles don't settle, but swing, and their mean is given. Such swings need the model's uniform layer, and may not be real. In rev-vdW-DF2 at 250 and 350 to 400 °C a dose converts or removes nearly all of the main solid in the one layer within reach, so with a deeper reach it might go on. Near or below the simulated amounts of F*, DFT's layers rebuild the face or react, so their saturation is unsure, and a real face may go on reacting."}, {"member": "AlH3(N(CH3)3)", "note": "None up to 923 K in rev-vdW-DF2, r²SCAN+rVV10 and optB88-vdW. No calculated solid limits how fast AlH3, AlHF2 and AlH2F can leave, so that volatility is assumed. AlF or AlF3 or RuF4 (which is assumed to be as volatile as RhF4) leaves as fast as its vapour pressure in the model allows at 375 to 475 °C in rev-vdW-DF2; 150 to 200 and 425 to 650 °C in r²SCAN+rVV10; 150 to 175 and 400 to 550 °C in optB88-vdW; 150 to 175 °C in RPBE. That rate is an upper bound, and the pressure can be several powers of ten off, so any etching, onset or end of growth there is unsure. At 350 °C in optB88-vdW, where no growth is given, Ru starts to deposit within 200 more cycles, though perhaps not as the pure film. A functional was run so long at one temperature at most, so growth may start late at others too. At 350 to 375 °C in rev-vdW-DF2; 375 to 400 °C in optB88-vdW the cycles don't settle, but swing, and their mean is given. Such swings need the model's uniform layer, and may not be real. In rev-vdW-DF2 at 350 to 400 °C a dose converts or removes nearly all of the main solid in the one layer within reach, so with a deeper reach it might go on. Near or below the simulated amounts of F*, DFT's layers rebuild the face or react, so their saturation is unsure, and a real face may go on reacting.", "RPBE": 498.0}], "agreement": {"margin": 25.0, "all methods but RPBE": {"on_each_member's_sign": {"agree": 2, "disagree": 0}, "on_each_pair's_order": {"agree": 0, "disagree": 0, "too_close_to_tell": 1}}, "all methods": {"on_each_member's_sign": {"agree": 2, "disagree": 0}, "on_each_pair's_order": {"agree": 0, "disagree": 0, "too_close_to_tell": 1}}, "optB88-vdW against rev-vdW-DF2": {"on_each_member's_sign": {"agree": 2, "disagree": 0}, "on_each_pair's_order": {"agree": 0, "disagree": 0, "too_close_to_tell": 1}, "mean_difference": -25.0, "mean_absolute_difference_as_percent_of_the_mean_size": 4.4, "mean_absolute_difference_in_changes_between_members_as_percent_of_their_mean_size": null}}}, {"quantity": "the width of the film's window of self-limited growth up to 400 °C, in K (25 for each temperature in it)", "methods_and_checks": ["Our own mean-field simulations of thermal ALD on one face of the film, every 25 °C from 50 to 650 °C, with rate constants from plane-wave DFT: rev-vdW-DF2's structures and vibrations, and each functional's single points. Doses are 10 Pa of the precursor for 2 s and 100 Pa of each co-reactant for 10 s. optB88-vdW is close kin to rev-vdW-DF2, and RPBE has no dispersion, which can give a molecule a false barrier to landing. The model has only the film's own surface and buries free carbon only where a quantity says so, so it can miss the decomposition that ends a real window. It assumes that by-products never return, so that an uphill cycle can run, that a dose of Si or B limits itself, and that just one layer of a compound film can react in a cycle, and mixes freely. It also assumes that H and a co-reactant's own species don't crowd the precursor's, though in DFT's layers they do. Many windows rest on that, so a note gives rev-vdW-DF2's value with shared crowding where it differs. Each cycle has its own list of steps, whose choice can change a carbon-bearing precursor's growth hundreds of times, and decide whether there is any. A full layer can jam, since a step's products need their whole size in it, which can give a false lack of growth. Growth can be very sensitive to those sizes: making one residue 7% smaller cut one cycle's a hundredfold, and giving fragments that differ only in H their own sizes, in place of one, moved some onsets by over 200 K, in several functionals alike. Growth counts as the film's where it's near its composition, the precursor doesn't go on depositing with its residues, and no one foreign solid stays favoured, with over one atom a nm² of its foreign elements on the face, through all the doses (in unlimited growth, the precursor's) of the last cycle, or of most of the last ones where they swing. One usually is after some dose, so a real film may be impure. Growth doesn't count as self-limited where a longer dose of the precursor, or of a co-reactant with Al or Zn, was found to raise the deposit steeply, to several layers. All four functionals put every checked deposition from a halide, a carbonyl or RuO4 too far uphill, by about half of its enthalpy's mean size, so a lack of growth, or etching, may be false even where they agree. This model missed our pass mark against published processes (70% of each outcome right, and temperatures within 50 K, better than guessing their median and 75% in order). So did an earlier version, whose cases guided its changes. It ran at its own doses, on flat faces, and is fitted to no case, but wasn't built blind to any. Growth counted, self-limited or not, at any temperature that the paper tried, unless one foreign solid stayed favoured. The figures are rev-vdW-DF2's. Its new cases are too few for a pass. Of 6 processes that grew the metal, it grew it in 3, but all of those are just old cases with one more dose. In 6 that grew an oxide or a nitride, it grew no metal, but nothing else either. For 7 precursors, its temperatures of decomposition were a mean 219 K from the published ones (42% of the absolute temperature; +162 K with its sign), or 120 K (23%; +40 K) if their carbon can become graphite, against 85 K for guessing their median. Many of the published ones are only upper bounds, and one is disputed. On the old cases, which are no test of the changes, it grew the metal in 19 of the 24 that did (RPBE in 4, and rev-vdW-DF2 in 2 if every adsorbate crowds every other), and wrongly in 3 of the 11 that didn't. It was off by 78 K (16%; +58 K) in 18 lowest reported temperatures of growth, against 47 K for guessing, and by 267 K (50%; +255 K) in 8 of decomposition, or 126 K (24%; +37 K) with graphite, against 86 K. Temperatures outside 50 to 650 °C count as those ends, and without graphite 9 of the 15 precursors didn't decompose below 650 °C. Most of the processes that grew the metal burn the ligands of Ru, Rh or Ir, and none confirms the model's growth from a chloride, or of a silicide or an aluminide. The model also missed our pass mark on published processes for Co, Cu, Ni, Pt, W and four nitrides, with no silicide or aluminide among them. They were listed beforehand, but the model was then changed after runs on closely related cycles, and a few weren't calculated. In rev-vdW-DF2 it grew the metal in 13 of 15 that did (7 if every adsorbate crowds every other, and 4 in RPBE), though two of those were only a Cu precursor's own decomposition. The count stayed at 13 until more of nitrogen's steps were added, which made it 14, but that came after these results had been seen, so the gain is no test. It grew the metal in just 2 of 12 more that had been set aside as poorer tests. It grew a conducting nitride in 2 of 10 that did, and only from 450 °C. Of 28 that gave an oxide, another nitride or nothing, it wrongly grew the conductor in 11 (4 with that crowding), and nothing in 14. With O₂ or O₃ as the only co-reactant, all 12 processes of Co, Cu, Ni and W really gave oxides, but it gave the metal in 7. It was off by a mean 122 K (23% of the absolute temperature; +89 K with its sign) in 11 lowest reported temperatures of growth, most of all on the nitrides, against 79 K for guessing their median. In 11 temperatures of decomposition, many only bounds and none on Cu or Ni, it was off by 264 K (51%; +264 K), or 135 K (26%; +84 K) with graphite, against 66 K. Those figures count as 650 °C the 2 that didn't grow below that, and the 7 that didn't decompose (1 with graphite)."], "members": [{"member": "Al(C2H5)3", "note": "AlF or AlF3 or RuF4 (which is assumed to be as volatile as RhF4) leaves as fast as its vapour pressure in the model allows at 375 to 425 °C in rev-vdW-DF2; 150 to 175 and 450 to 650 °C in r²SCAN+rVV10; 150 to 175, 400 to 425 and 550 °C in optB88-vdW. That rate is an upper bound, and the pressure can be several powers of ten off, so any etching, onset or end of growth there is unsure. In rev-vdW-DF2 at 400 °C a dose converts or removes nearly all of the main solid in the one layer within reach, so with a deeper reach it might go on. Near or below the simulated amounts of F*, DFT's layers rebuild the face or react, so their saturation is unsure, and a real face may go on reacting.", "rev-vdW-DF2": 0.0, "r²SCAN+rVV10": 0.0, "optB88-vdW": 0.0, "RPBE": 0.0}, {"member": "Al(CH3)2Cl and then H2", "note": "AlF or AlF3 or RuF4 (which is assumed to be as volatile as RhF4) leaves as fast as its vapour pressure in the model allows at 375 to 425 °C in rev-vdW-DF2; 175 and 475 to 575 °C in r²SCAN+rVV10; 150 to 175 and 425 °C in optB88-vdW. That rate is an upper bound, and the pressure can be several powers of ten off, so any etching, onset or end of growth there is unsure. In rev-vdW-DF2 at 400 °C a dose converts or removes nearly all of the main solid in the one layer within reach, so with a deeper reach it might go on. Near or below the simulated amounts of F*, DFT's layers rebuild the face or react, so their saturation is unsure, and a real face may go on reacting.", "rev-vdW-DF2": 0.0, "r²SCAN+rVV10": 0.0, "optB88-vdW": 0.0, "RPBE": 0.0}, {"member": "Al(CH3)3", "note": "With shared crowding, 0 K. At 300 °C rev-vdW-DF2 favours solid AlF3 after RuF5, by 1.85 eV an atom; and C after Al(CH3)3, by 1.00 eV an atom. The model keeps such atoms on top, for another dose to remove, so a real film may be less pure, or that solid. AlF or AlF3 or RuF4 (which is assumed to be as volatile as RhF4) leaves as fast as its vapour pressure in the model allows at 375 to 475 °C in rev-vdW-DF2; 150 to 175, 225 and 450 to 650 °C in r²SCAN+rVV10; 150 to 175, 400 to 425 and 475 to 550 °C in optB88-vdW. That rate is an upper bound, and the pressure can be several powers of ten off, so any etching, onset or end of growth there is unsure. In rev-vdW-DF2 at 300 °C more of the metal goes into Ru2Al3 than into RuAl. It counts as the film because the whole deposit is within 9 at.% of its composition. At 400 °C in rev-vdW-DF2 the cycles don't settle, but swing, and their mean is given. Such swings need the model's uniform layer, and may not be real. In rev-vdW-DF2 at 300 to 400 °C a dose converts or removes nearly all of the main solid in the one layer within reach, so with a deeper reach it might go on. Near or below the simulated amounts of F*, DFT's layers rebuild the face or react, so their saturation is unsure, and a real face may go on reacting.", "rev-vdW-DF2": 25.0, "r²SCAN+rVV10": 0.0, "RPBE": 0.0}, {"member": "Al(CH3)3 and then H2", "note": "With shared crowding, 0 K. At 300 °C rev-vdW-DF2 favours solid AlF3 after RuF5, by 1.85 eV an atom; and C after Al(CH3)3, by 1.00 eV an atom; and C after H2, by 0.83 eV an atom. The model keeps such atoms on top, for another dose to remove, so a real film may be less pure, or that solid. AlF or AlF3 or RuF4 (which is assumed to be as volatile as RhF4) leaves as fast as its vapour pressure in the model allows at 375 to 475 °C in rev-vdW-DF2; 150 to 175, 225 and 475 to 650 °C in r²SCAN+rVV10; 150 to 200 and 400 to 550 °C in optB88-vdW. That rate is an upper bound, and the pressure can be several powers of ten off, so any etching, onset or end of growth there is unsure. In rev-vdW-DF2 at 300 °C more of the metal goes into Ru2Al3 than into RuAl. It counts as the film because the whole deposit is within 9 at.% of its composition. At 400 °C in rev-vdW-DF2; 400 °C in optB88-vdW the cycles don't settle, but swing, and their mean is given. Such swings need the model's uniform layer, and may not be real. In rev-vdW-DF2 at 300 to 400 °C a dose converts or removes nearly all of the main solid in the one layer within reach, so with a deeper reach it might go on. Near or below the simulated amounts of F*, DFT's layers rebuild the face or react, so their saturation is unsure, and a real face may go on reacting.", "rev-vdW-DF2": 25.0, "r²SCAN+rVV10": 0.0, "RPBE": 0.0}, {"member": "Al(CH3CH(CH2)CH3)3", "note": "AlF or AlF3 or RuF4 (which is assumed to be as volatile as RhF4) leaves as fast as its vapour pressure in the model allows at 375 to 425 °C in rev-vdW-DF2; 150 to 175, 475 to 525 and 575 °C in r²SCAN+rVV10; 150 to 175 and 400 to 425 °C in optB88-vdW. That rate is an upper bound, and the pressure can be several powers of ten off, so any etching, onset or end of growth there is unsure. In rev-vdW-DF2 at 400 °C a dose converts or removes nearly all of the main solid in the one layer within reach, so with a deeper reach it might go on. Near or below the simulated amounts of F*, DFT's layers rebuild the face or react, so their saturation is unsure, and a real face may go on reacting.", "rev-vdW-DF2": 0.0, "r²SCAN+rVV10": 0.0, "optB88-vdW": 0.0, "RPBE": 0.0}, {"member": "Al(N(CH3)2)3 and then H2", "note": "No calculated solid limits how fast AlH3 can leave, so that volatility is assumed. AlF or AlF3 or RuF4 (which is assumed to be as volatile as RhF4) leaves as fast as its vapour pressure in the model allows at 375 to 425 °C in rev-vdW-DF2; 150 to 175 and 475 to 650 °C in r²SCAN+rVV10; 150 to 175, 425 and 475 °C in optB88-vdW. That rate is an upper bound, and the pressure can be several powers of ten off, so any etching, onset or end of growth there is unsure. In rev-vdW-DF2 at 400 °C a dose converts or removes nearly all of the main solid in the one layer within reach, so with a deeper reach it might go on. Near or below the simulated amounts of F*, DFT's layers rebuild the face or react, so their saturation is unsure, and a real face may go on reacting.", "rev-vdW-DF2": 0.0, "r²SCAN+rVV10": 0.0, "optB88-vdW": 0.0, "RPBE": 0.0}, {"member": "AlCl3 and then H2", "note": "AlF or AlF3 or RuF4 (which is assumed to be as volatile as RhF4) leaves as fast as its vapour pressure in the model allows at 375 °C in rev-vdW-DF2; 150 to 175 and 475 to 525 °C in r²SCAN+rVV10; 150 to 175 and 425 °C in optB88-vdW. That rate is an upper bound, and the pressure can be several powers of ten off, so any etching, onset or end of growth there is unsure. Up to 400 °C the film is etched as RuCl3 (which is assumed to be as volatile as RuI3) in only some functionals (400 °C in RPBE), so that may be their error. Near or below the simulated amounts of F*, DFT's layers rebuild the face or react, so their saturation is unsure, and a real face may go on reacting.", "rev-vdW-DF2": 0.0, "r²SCAN+rVV10": 0.0, "optB88-vdW": 0.0, "RPBE": 0.0}, {"member": "AlH(CH3)2", "note": "AlF or AlF3 or RuF4 (which is assumed to be as volatile as RhF4) leaves as fast as its vapour pressure in the model allows at 100 to 150 and 375 to 475 °C in rev-vdW-DF2; 175 to 250 and 450 to 650 °C in r²SCAN+rVV10; 150 to 225 and 400 to 550 °C in optB88-vdW. That rate is an upper bound, and the pressure can be several powers of ten off, so any etching, onset or end of growth there is unsure. At 50 to 100 and 350 to 375 °C in rev-vdW-DF2; 125 and 225 °C in r²SCAN+rVV10; 200 and 375 to 400 °C in optB88-vdW the cycles don't settle, but swing, and their mean is given. Such swings need the model's uniform layer, and may not be real. In rev-vdW-DF2 at 250 and 350 to 400 °C a dose converts or removes nearly all of the main solid in the one layer within reach, so with a deeper reach it might go on. Near or below the simulated amounts of F*, DFT's layers rebuild the face or react, so their saturation is unsure, and a real face may go on reacting.", "rev-vdW-DF2": 0.0, "r²SCAN+rVV10": 0.0, "optB88-vdW": 0.0, "RPBE": 0.0}, {"member": "AlH3(N(CH3)3)", "note": "No calculated solid limits how fast AlH3, AlHF2 and AlH2F can leave, so that volatility is assumed. AlF or AlF3 or RuF4 (which is assumed to be as volatile as RhF4) leaves as fast as its vapour pressure in the model allows at 375 to 475 °C in rev-vdW-DF2; 150 to 200 and 425 to 650 °C in r²SCAN+rVV10; 150 to 175 and 400 to 550 °C in optB88-vdW; 150 to 175 °C in RPBE. That rate is an upper bound, and the pressure can be several powers of ten off, so any etching, onset or end of growth there is unsure. At 350 °C in optB88-vdW, where no growth is given, Ru starts to deposit within 200 more cycles, though perhaps not as the pure film. A functional was run so long at one temperature at most, so growth may start late at others too. At 350 to 375 °C in rev-vdW-DF2; 375 to 400 °C in optB88-vdW the cycles don't settle, but swing, and their mean is given. Such swings need the model's uniform layer, and may not be real. In rev-vdW-DF2 at 350 to 400 °C a dose converts or removes nearly all of the main solid in the one layer within reach, so with a deeper reach it might go on. Near or below the simulated amounts of F*, DFT's layers rebuild the face or react, so their saturation is unsure, and a real face may go on reacting.", "rev-vdW-DF2": 0.0, "r²SCAN+rVV10": 0.0, "optB88-vdW": 0.0, "RPBE": 0.0}]}]}